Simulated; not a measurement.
{"formula": "YPd6O8", "space_group": "Fm-3m", "property": "plasma frequency and Fermi velocity", "method": {"name": "r²SCAN", "program": "The DFT code and BoltzTraP2 26.3.1", "known_error": "In our tests on 28 metals, its plasma frequencies missed the measured ones by 13% in the median and were mostly too high, most of all in the magnets Fe and FeSn, at 1.7 and 2.6 times the measured."}, "notes": ["BoltzTraP2 interpolated the bands from 45 irreducible k-points. The sums over the Fermi surface are at 300 K, without spin–orbit coupling. The plasma frequency is Drude's, unscreened. All electrons are taken to have one mean free path λ, which isn't calculated. Correlations that make electrons heavier are left out.", "These are the figures of the magnetic order that is given, and can change much with that order.", "The remaining notes are on the crystal's structure and ground state.", "Without a U, r²SCAN can turn an insulating oxide or halide with moments into a metal.", "r²SCAN can give a metal moments that are too large, or that the real one lacks, and can choose the wrong order."], "caution": "The crystal's structure or ground state is in some doubt; see the notes after the results.", "structure": {"cell": {"a": 9.589}, "sites": [["Y", "4a", 0, 0, 0], ["Pd", "24d", 0, 0.25, 0.25], ["O", "32f", 0.1411, 0.1411, 0.1411]], "relaxed_in": "r²SCAN", "starting_structure": "a guess, made by putting other elements into another crystal's structure, and relaxing or resizing it with learned potentials"}, "values": {"plasma_frequency_eV": 1.33, "rms_fermi_velocity_1e5_m_per_s": 1.24, "resistivity_times_mean_free_path_1e-16_ohm_m2": 37.3, "spin_polarisation_of_current_percent": -65}, "ground_state": {"method": "r²SCAN", "program": "dft", "energy_above_hull_meV_per_atom": 12, "magnetic_order": "ferromagnetic", "kind_of_order_is_decided_in_this_method": false}, "notes_on_the_results": {"notes": ["The mean plasma frequency is 0.55 eV for the majority spin and 1.21 eV for the minority spin, which add in squares. In these sums the two spins have 0.17 and 0.47 states per eV and atom, with root-mean-square velocities of 1.00 and 1.32 × 10⁵ m/s. With one relaxation time, the current's spin polarisation is 65%, in favour of the minority spin.", "The remaining notes are on the crystal's structure and ground state.", "The magnetic order is undecided, since the lowest states are too close to rank with confidence.", "The ground state's Fermi level lies about 0.2 eV below a gap of about 1.3 eV, with 1 hole between them for every 15 atoms."]}, "run_times": {"this_property": ["r²SCAN single point with band energies, 3 runs (15 atoms, 432 k-points, spin-polarised): from 9 s (bands at 20 k-points) to 47 s (bands at 320 k-points) on 16 vCPUs (AMD EPYC), summing to 71 s.", "BoltzTraP2, band interpolation and Boltzmann transport, 2 runs (15 atoms, 12 bands): 4 s (20 irreducible k-points) and 4 s (45 irreducible k-points) on 4 vCPUs (AMD EPYC).", "Together these used 19 vCPU-minutes."]}}